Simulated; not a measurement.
{"property": "nucleation of a metal on a surface: a small cluster, flat against heaped", "metal": "Ru", "atoms": 2, "substrate": "bare RuO₂(110)", "series": ["Ru clusters on bare RuO₂(110), by the number of atoms", "Clusters of 2 atoms on bare RuO₂(110), by the metal", "Clusters of 2 Ru atoms, by the substrate"], "slab": "The slab was cut from the bulk crystal, with 3 trilayers. The lowest is held at the bulk's places. Its cell has 108 atoms. This slab's lowest state is magnetic in r²SCAN+rVV10, and more weakly so in RPBE, which wasn't checked against a measurement.", "method": "Plane-wave PAW DFT, with a dipole correction, a 3×3 k-mesh and 0.15 eV of Gaussian smearing, from which the energies are extrapolated to none. PBEsol (cutoff 510 eV) chose the structures. r²SCAN+rVV10 (570 eV) and RPBE (510 eV) relaxed those again wherever they give a value, with no wider search. All are on r²SCAN+rVV10's lattice. In the DFT code each final energy had a search for lower electronic states with collinear spins, which doesn't try every magnetic order. There is no spin–orbit, zero-point or thermal term, and no vibrations were calculated. The free atom is in each method's lowest state, which needn't be the real atom's.", "search": "The learned potentials PET-MAD-S v1.6.0 and PET-OMat-S v1.0.0 (with D3) and a third one relaxed 350 random, grown and altered starts, and any that split or came within 4.3 Å of its periodic image was dropped. PBEsol at 450 eV on a 2×2 k-mesh shifted off Γ began to relax 15 of their low structures, and went on with 5, of which 4 had the full settings. A potential also chose some of the relaxations' steps, but every structure here ends on DFT's own forces (at most 0.06 eV/Å, or 0.08 in the other relaxed methods).", "definitions": "A cluster is heaped if an atom sits on top of others, or stands over 1.2 Å above one and clearly further from the slab, so an upright one counts. Any other is called flat, and can be tilted, puckered or even three-dimensional. Either may be a saddle. One under which a bond of the slab has parted counts apart, as reacted. Reactions, alloying and defects weren't searched for. But for their difference, the energies are of the lower of flat and heaped, and a positive binding is a gain.", "known_errors": "This method missed our own marks against measurements. In r²SCAN+rVV10, dimers' binding on metals had a median error of 47% (0.09 eV; always guessing the measured median gives 34%), too strong in 6 of 14, with the right sign in 10 of 11 changes over 0.1 eV. Lone atoms' binding, nearly all on metals, had a median error of 26% (0.53 eV; always guessing the measured median gives 15%), too strong in 21 of 26, with the right sign in 48 of 62 changes over 0.1 eV. Whether the flat cluster of six is the lower gave the observed wetting in 50 of 59 pairs, and wrongly said 'wets' in 9 and 'does not wet' in 0, while guessing that metals alone are wetted gets 50. No nitride, silica or passivated face was among these. A search of twice the effort from another seed, on 25 random pairs of this sort, ended over 0.1 eV lower for 8 of 129 structures and as much higher for 1 (by at most 1.2 eV, or 11% of that one's binding against free atoms). It found 6 forms that the first hadn't, and missed 3. With a denser mesh (and a metal one layer thicker) or a wider sheet, the binding per atom of 12 clusters of four against free atoms moved by at most 0.09 eV (2%). Heaped less flat moved by at most 0.11 eV (10% of its mean size), but for one case whose new search missed the lowest heap, by 2.0 eV.", "doubts": ["Some of these results are doubtful; see the notes after them."], "energies_eV": {"heaped less flat, for the whole cluster (positive if flat is lower)": {"PBEsol": 2.54, "r²SCAN+rVV10": 2.02, "RPBE": 1.29}, "binding per atom, against lone adatoms": {"PBEsol": 0.71, "r²SCAN+rVV10": 0.76, "RPBE": 0.65}, "binding of the last atom, against a lone adatom": {"PBEsol": 1.42, "r²SCAN+rVV10": 1.52, "RPBE": 1.31}, "energy per atom over the bulk metal": {"PBEsol": 2.36, "r²SCAN+rVV10": 2.32, "RPBE": 2.3}, "binding per atom, against free atoms": {"PBEsol": 5.41, "r²SCAN+rVV10": 4.35, "RPBE": 3.67}}, "agreement_on_the_sign": {"heaped less flat, for the whole cluster (positive if flat is lower)": "all 3 methods agree", "binding per atom, against lone adatoms": "all 3 methods agree"}, "reacted_over_the_lowest_intact_in_PBEsol_eV": -0.65, "structures_in_PBEsol": {"surface_cell_ang": [[11.25, 0.0], [-4.16, 10.45]], "flat": {"shape": "a line", "raised_atoms": 0, "distances_between_neighbours_ang": [2.41], "each_atom's_nearest_in_the_slab_ang": ["O 1.90, O 2.13", "O 1.91, O 2.11"], "heights_over_the_clean_slab's_highest_atom_but_H_ang": [0.49, 0.43], "largest_move_of_a_slab_atom_but_H_ang": 0.46, "bader_charge_e": 1.31, "atoms'_Hirshfeld_moments_muB": [0.0, 0.0], "moment_of_the_cell_muB": 3.6, "work_function_eV": 4.8, "binding_within_the_cluster_lifted_off_and_frozen_eV": 3.72, "binding_of_that_frozen_cluster_to_the_slab_eV": 7.1, "distance_to_its_periodic_image_ang": 9.8, "atoms_from_its_middle_ang": ["Ru 0.53 1.08 0.03", "Ru -0.53 -1.08 -0.03"], "nearest_slab_atoms_ang": ["O 0.47 0.92 -1.86", "O -0.93 -1.11 -1.89", "O -0.57 -3.17 -0.28", "O 0.20 3.15 -0.34", "O 2.66 1.53 -0.36", "Ru 1.15 -0.98 -1.79", "Ru 1.61 2.61 -1.66", "Ru -1.56 0.81 -1.72", "Ru -2.04 -2.74 -1.61", "O -3.22 -1.75 -0.46", "O 1.74 -2.83 -1.61"]}, "heaped": {"shape": "a line", "raised_atoms": 1, "distances_between_neighbours_ang": [2.05], "each_atom's_nearest_in_the_slab_ang": ["O 3.56", "O 1.93, O 1.93"], "heights_over_the_clean_slab's_highest_atom_but_H_ang": [3.34, 1.32], "largest_move_of_a_slab_atom_but_H_ang": 0.15, "bader_charge_e": 0.76, "atoms'_Hirshfeld_moments_muB": [1.3, 0.4], "moment_of_the_cell_muB": 7.1, "work_function_eV": 4.65, "binding_within_the_cluster_lifted_off_and_frozen_eV": 4.45, "binding_of_that_frozen_cluster_to_the_slab_eV": 3.82, "distance_to_its_periodic_image_ang": 11.2, "atoms_from_its_middle_ang": ["Ru -0.09 -0.14 1.01", "Ru 0.09 0.14 -1.01"], "nearest_slab_atoms_ang": ["O -1.13 1.06 -2.18", "O 1.40 -0.66 -2.18", "Ru 0.13 0.19 -3.50", "O -0.97 -1.43 -3.53", "O 1.23 1.81 -3.52"]}, "reacted": {"shape": "a line", "distances_between_neighbours_ang": [2.63], "each_atom's_nearest_in_the_slab_ang": ["O 1.88, O 1.94, O 2.02", "O 1.88, O 1.94, O 2.02"], "heights_over_the_clean_slab's_highest_atom_but_H_ang": [0.54, 0.54], "slab_bonds_parted": {"O–Ru": 2}, "largest_move_of_a_slab_atom_but_H_ang": 2.71, "bader_charge_e": 1.78, "atoms'_Hirshfeld_moments_muB": [0.0, 0.0], "moment_of_the_cell_muB": 5.1, "work_function_eV": 5.23, "distance_to_its_periodic_image_ang": 9.2, "atoms_from_its_middle_ang": ["Ru -1.09 0.74 0.00", "Ru 1.09 -0.74 0.00"], "nearest_slab_atoms_ang": ["O 0.33 0.49 1.20", "O 1.54 -0.56 -1.87", "O -1.09 1.23 -1.87", "O -3.07 0.63 -0.42", "O 1.72 -2.62 -0.42", "Ru 0.32 -2.18 -1.79", "Ru -2.14 -0.51 -1.79", "Ru 0.92 1.36 -1.72", "Ru -1.65 3.15 -1.79", "Ru 3.54 -0.36 -1.79", "O 0.31 3.22 -1.60", "O 2.88 1.48 -1.60"]}}, "lone_adatom": {"binding_against_the_free_atom_eV": {"PBEsol": 4.7, "r²SCAN+rVV10": 3.59, "RPBE": 3.02}, "in_PBEsol": {"each_atom's_nearest_in_the_slab_ang": ["O 1.91, O 1.92"], "heights_over_the_clean_slab's_highest_atom_but_H_ang": [0.4], "largest_move_of_a_slab_atom_but_H_ang": 0.27, "bader_charge_e": 0.73, "atoms'_Hirshfeld_moments_muB": [0.0], "moment_of_the_cell_muB": 5.1, "work_function_eV": 4.97}}, "free_atom's_unpaired_electrons": {"PBEsol": 4.0, "r²SCAN+rVV10": 4.0, "RPBE": 4.0}, "bulk_metal_cohesive_energy_eV": {"PBEsol": 7.77, "r²SCAN+rVV10": 6.67, "RPBE": 5.98}, "clean_slab_in_PBEsol": {"work_function_eV": 5.39}, "notes_on_the_results": {"doubts": ["The lone adatom is only metastable. A separate search found one that stretches or opens a bond of the surface, and is more strongly bound by 0.75 eV in r²SCAN+rVV10 (17% of its binding) and 1.26 eV in RPBE (29% of its binding).", "With 2 Ru a reacted structure lies lower in PBEsol, so the intact ones that the energies use are only metastable.", "The clean slab is magnetic in PBEsol, r²SCAN+rVV10 and RPBE, which may be an artefact, and the energies there include whatever of that magnetism the metal quenches."]}, "run_times": ["relaxations with a learned potential, and not DFT, 6 runs (109 to 110 atoms): 1 to 15 s each on one shared H100.", "search for a cluster's structures on the learned potential PET-MAD-S v1.6.0, 2 runs (109 to 110 atoms): 493 to 739 s each on 8 vCPUs (AMD EPYC).", "search for a cluster's structures on the learned potential PET-OMat-S v1.0.0, 2 runs (109 to 110 atoms): 237 to 485 s each on 8 vCPUs (AMD EPYC).", "PBEsol points of a first look at a cluster, in the DFT code, 10 runs (109 to 110 atoms): 140 to 614 s each on 16 vCPUs (AMD EPYC, Intel Xeon).", "PBEsol points of a first look at a cluster (first steps chosen on PET-MAD-S v1.6.0, corrected to them), in the DFT code, 9 runs (109 to 110 atoms): 123 to 457 s each on 16 vCPUs (AMD EPYC, Intel Xeon).", "PBEsol points of a first look at a cluster (first steps chosen on PET-OMat-S v1.0.0, corrected to them), in the DFT code, 4 runs (109 to 110 atoms): 175 to 450 s each on 16 vCPUs (AMD EPYC).", "PBEsol points that relax a cluster (first steps chosen on PET-MAD-S v1.6.0, corrected to them), in the DFT code, 3 runs (109 to 110 atoms): 170 to 237 s each on 16 vCPUs (AMD EPYC).", "PBEsol points that relax a cluster, in the DFT code, 2 runs (109 to 110 atoms): 220 to 447 s each on 16 vCPUs (AMD EPYC, Intel Xeon).", "PBEsol points that relax a cluster, with the search for lower states (first steps chosen on PET-MAD-S v1.6.0, corrected to them), in the DFT code, 3 runs (110 atoms): 351 to 408 s each on 32 vCPUs (AMD EPYC).", "PBEsol points that relax a cluster, with the search for lower states (first steps chosen on PET-OMat-S v1.0.0, corrected to them), in the DFT code (110 atoms): 834 s on 32 vCPUs (AMD EPYC).", "r²SCAN+rVV10 points that relax a cluster, with the search for lower states (first steps chosen on PET-MAD-S v1.6.0, corrected to them), in the DFT code, 2 runs (110 atoms): 1,449 to 1,555 s each on 32 vCPUs (AMD EPYC).", "RPBE points that relax a cluster, with the search for lower states (first steps chosen on PET-MAD-S v1.6.0, corrected to them), in the DFT code, 2 runs (110 atoms): 369 to 888 s each on 32 vCPUs (AMD EPYC).", "PBEsol single points of a cluster lifted off its slab, with the search for lower states, in the DFT code, 2 runs (2 atoms): 39 to 42 s each on 8 vCPUs (AMD EPYC, Intel Xeon).", "r²SCAN+rVV10 relaxation of a clean slab (108 atoms): 725 s on 16 vCPUs (AMD EPYC).", "PBEsol relaxation of a clean slab, 2 runs (108 atoms): 105 to 591 s each on 16 vCPUs (AMD EPYC).", "test of whether clusters break a slab's bonds, on the learned potential PET-MAD-S v1.6.0 (112 atoms): 373 s on 4 vCPUs (AMD EPYC).", "test of whether clusters break a slab's bonds, on the learned potential PET-OMat-S v1.0.0 (112 atoms): 329 s on 4 vCPUs (AMD EPYC).", "drawing of a cluster's random starts, 14 runs (109 to 114 atoms): 2 to 3 s each on 4 vCPUs (AMD EPYC).", "PBEsol points that relax a cluster (first steps chosen on PET-OMat-S v1.0.0, corrected to them), in the DFT code (109 atoms): 233 s on 16 vCPUs (AMD EPYC).", "PBEsol points that relax a cluster, with the search for lower states, in the DFT code (109 atoms): 629 s on 32 vCPUs (AMD EPYC).", "r²SCAN+rVV10 points that relax a cluster, with the search for lower states, in the DFT code (109 atoms): 1,328 s on 32 vCPUs (Intel Xeon).", "RPBE relaxation of a clean slab, 2 runs (108 atoms): 111 to 871 s each on 16 vCPUs (AMD EPYC, Intel Xeon).", "RPBE points that relax a cluster, with the search for lower states, in the DFT code (109 atoms): 518 s on 32 vCPUs (AMD EPYC).", "PBEsol single point of a clean slab, with the search for lower states, in the DFT code (108 atoms): 368 s on 16 vCPUs (AMD EPYC).", "PBEsol states of a free atom in the DFT code (1 atoms): 14 s on 8 vCPUs (AMD EPYC).", "PBEsol relaxation of a bulk metal in the DFT code (2 atoms): 10 s on 8 vCPUs (AMD EPYC).", "r²SCAN+rVV10 single point of a clean slab, with the search for lower states, in the DFT code (108 atoms): 645 s on 16 vCPUs (AMD EPYC).", "r²SCAN+rVV10 states of a free atom in the DFT code (1 atoms): 60 s on 8 vCPUs (AMD EPYC).", "r²SCAN+rVV10 relaxation of a bulk metal in the DFT code (2 atoms): 21 s on 8 vCPUs (AMD EPYC).", "RPBE single point of a clean slab, with the search for lower states, in the DFT code (108 atoms): 355 s on 16 vCPUs (AMD EPYC).", "RPBE states of a free atom in the DFT code (1 atoms): 18 s on 8 vCPUs (AMD EPYC).", "RPBE relaxation of a bulk metal in the DFT code (2 atoms): 10 s on 8 vCPUs (AMD EPYC)."]}